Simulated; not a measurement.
{"series": "Ordered monolayers: R–COOH → RCOO* + H*; bare wurtzite ZnO(10-10); 1.99 molecules per nm²", "what_changes": "the tail", "about": "These values are gathered from the members' own records, and the series may have further members that aren't given here. A pair of members is compared in the methods that have both. The methods disagree on it if two put it in opposite orders, each by more than any stated margin, and it's otherwise too close to tell if one is within that margin. Signs are counted likewise. A percentage is null where the mean size is within the margin. Agreement between methods doesn't show that they're right.", "quantities": [{"quantity": "the energy of the equation, per molecule, in eV", "methods_and_checks": ["Plane-wave PAW DFT in VASP 6.6.1, at 0 K with no vibrations. rev-vdW-DF2 relaxed the structures, and r²SCAN+rVV10, optB88-vdW and BEEF-vdW are single points on those. These calculations missed our marks against measured monolayers, as their changes of work function are off by 69 to 87%, mostly too negative, and their energies are unchecked. A second, harder search of 55 random layers found a packing over 0.1 eV lower for 3 of them, by up to 0.3 eV (16%). It moved their changes of work function, which depend strongly on the packing, by about 0.14 eV (12%) on average, and by up to 1.6 eV."], "members": [{"member": "R = 1H,1H,2H,2H-perfluorohexyl", "rev-vdW-DF2": -2.9, "r²SCAN+rVV10": -3.27, "optB88-vdW": -3.36, "BEEF-vdW": -2.74}, {"member": "R = 1H,1H,2H,2H-perfluorodecyl", "rev-vdW-DF2": -2.98, "r²SCAN+rVV10": -3.39, "optB88-vdW": -3.59, "BEEF-vdW": -2.91}], "agreement": {"margin": 0.1, "all methods": {"on_each_member's_sign": {"agree": 2, "disagree": 0}, "on_each_pair's_order": {"agree": 0, "disagree": 0, "too_close_to_tell": 1}}, "r²SCAN+rVV10 against rev-vdW-DF2": {"on_each_member's_sign": {"agree": 2, "disagree": 0}, "on_each_pair's_order": {"agree": 0, "disagree": 0, "too_close_to_tell": 1}, "mean_difference": -0.39, "mean_absolute_difference_as_percent_of_the_mean_size": 13.3, "mean_absolute_difference_in_changes_between_members_as_percent_of_their_mean_size": null}, "optB88-vdW against rev-vdW-DF2": {"on_each_member's_sign": {"agree": 2, "disagree": 0}, "on_each_pair's_order": {"agree": 0, "disagree": 0, "too_close_to_tell": 1}, "mean_difference": -0.535, "mean_absolute_difference_as_percent_of_the_mean_size": 18.2, "mean_absolute_difference_in_changes_between_members_as_percent_of_their_mean_size": null}, "BEEF-vdW against rev-vdW-DF2": {"on_each_member's_sign": {"agree": 2, "disagree": 0}, "on_each_pair's_order": {"agree": 0, "disagree": 0, "too_close_to_tell": 1}, "mean_difference": 0.115, "mean_absolute_difference_as_percent_of_the_mean_size": 3.9, "mean_absolute_difference_in_changes_between_members_as_percent_of_their_mean_size": null}}}, {"quantity": "the change of work function, in eV", "methods_and_checks": ["Plane-wave PAW DFT in VASP 6.6.1, at 0 K with no vibrations. rev-vdW-DF2 relaxed the structures, and r²SCAN+rVV10, optB88-vdW and BEEF-vdW are single points on those. These calculations missed our marks against measured monolayers, as their changes of work function are off by 69 to 87%, mostly too negative, and their energies are unchecked. A second, harder search of 55 random layers found a packing over 0.1 eV lower for 3 of them, by up to 0.3 eV (16%). It moved their changes of work function, which depend strongly on the packing, by about 0.14 eV (12%) on average, and by up to 1.6 eV."], "members": [{"member": "R = 1H,1H,2H,2H-perfluorohexyl", "rev-vdW-DF2": 0.12, "r²SCAN+rVV10": 0.16, "optB88-vdW": 0.12, "BEEF-vdW": 0.18}, {"member": "R = 1H,1H,2H,2H-perfluorodecyl", "rev-vdW-DF2": -0.35, "r²SCAN+rVV10": -0.31, "optB88-vdW": -0.35, "BEEF-vdW": -0.29}], "agreement": {"margin": 0.3, "all methods": {"on_each_member's_sign": {"agree": 0, "disagree": 0, "too_close_to_tell": 2}, "on_each_pair's_order": {"agree": 1, "disagree": 0}}, "r²SCAN+rVV10 against rev-vdW-DF2": {"on_each_member's_sign": {"agree": 1, "disagree": 0, "too_close_to_tell": 1}, "on_each_pair's_order": {"agree": 1, "disagree": 0}, "mean_difference": 0.04, "mean_absolute_difference_as_percent_of_the_mean_size": null, "mean_absolute_difference_in_changes_between_members_as_percent_of_their_mean_size": 0.0}, "optB88-vdW against rev-vdW-DF2": {"on_each_member's_sign": {"agree": 1, "disagree": 0, "too_close_to_tell": 1}, "on_each_pair's_order": {"agree": 1, "disagree": 0}, "mean_difference": 0.0, "mean_absolute_difference_as_percent_of_the_mean_size": null, "mean_absolute_difference_in_changes_between_members_as_percent_of_their_mean_size": 0.0}, "BEEF-vdW against rev-vdW-DF2": {"on_each_member's_sign": {"agree": 0, "disagree": 0, "too_close_to_tell": 2}, "on_each_pair's_order": {"agree": 1, "disagree": 0}, "mean_difference": 0.06, "mean_absolute_difference_as_percent_of_the_mean_size": null, "mean_absolute_difference_in_changes_between_members_as_percent_of_their_mean_size": 0.0}}}]}